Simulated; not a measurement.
{"formula": "KTa2Cl11", "space_group": "P-1", "property": "Bader charges", "method": {"name": "r²SCAN+rVV10, with Bader's analysis of the density", "program": "our DFT code", "known_error": "In our tests on over 100 crystals, our DFT code's and VASP's mean charges of an element differed by 0.01 e in the median, and by about 0.3 e at most, in perchlorates, where our DFT code's match a calculation with all the electrons."}, "notes": ["Sites are numbered by element in the order of the structure's list, and are given only where an element's atoms differ by 0.05 e or more.", "A Bader charge is not an oxidation state: in a salt it's usually smaller, and in an alloy it also counts how the atoms share the space.", "Our own script averages the atoms' charges, and gives any maximum of the density on a bond between two like atoms of a non-metal or metalloid to those atoms.", "The values leave out spin–orbit coupling.", "The remaining notes are on the crystal's structure and ground state.", "The gap of a halide in r²SCAN+rVV10 is typically 25 to 35% too narrow, by our tests."], "caution": "The crystal's structure or ground state is in some doubt; see the notes after the results.", "values": {"mean_charges_e": {"K": 0.88, "Ta": 2.59, "Cl": -0.55}, "charges_of_unlike_sites_e": {"Cl1": -0.47, "Cl2": -0.59, "Cl3": -0.58, "Cl4": -0.48, "Cl5": -0.52, "Cl6": -0.69, "Cl7": -0.6, "Cl8": -0.56, "Cl9": -0.47, "Cl10": -0.59, "Cl11": -0.52}, "mean_basin_volumes_Å3": {"K": 20.9, "Ta": 10.9, "Cl": 30.0}}, "structure": {"cell": {"a": 6.706, "b": 6.85, "c": 16.876, "alpha": 79.11, "beta": 78.41, "gamma": 85.52}, "sites": [["K", "2i", 0.2439, 0.2419, 0.0091], ["Ta", "2i", 0.1686, 0.6714, 0.1626], ["Ta", "2i", 0.3271, 0.8277, 0.5909], ["Cl", "2i", 0.0046, 0.8757, 0.6579], ["Cl", "2i", 0.047, 0.0402, 0.8543], ["Cl", "2i", 0.0993, 0.5177, 0.8491], ["Cl", "2i", 0.0914, 0.6387, 0.3017], ["Cl", "2i", 0.2204, 0.709, 0.4875], ["Cl", "2i", 0.2567, 0.7189, 0.0101], ["Cl", "2i", 0.3164, 0.1676, 0.4997], ["Cl", "2i", 0.3825, 0.3852, 0.1664], ["Cl", "2i", 0.4128, 0.5216, 0.6549], ["Cl", "2i", 0.4473, 0.8729, 0.149], ["Cl", "2i", 0.4655, 0.9898, 0.674]], "relaxed_in": "r²SCAN+rVV10", "starting_structure": "a guess, made by putting other elements into another crystal's structure, and relaxing or resizing it with learned potentials"}, "ground_state": {"method": "r²SCAN+rVV10", "program": "our DFT code", "energy_above_hull_meV_per_atom": 2, "magnetic_order": "none"}, "notes_on_the_results": {"notes": ["The remaining notes are on the crystal's structure and ground state.", "The crystal's relaxation moved far from the starting structure."]}, "run_times": {"this_property": ["Our DFT code, r²SCAN+rVV10 single point with Bader charges (28 atoms, 60 k-points): 47 s on 16 vCPUs (Intel Xeon)."]}}